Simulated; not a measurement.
{"material": "Fd-3m Ge(111) on R-3m Sb₂Te₂Se(0001)", "family": "junctions of semiconductors and insulators", "design": {"substrate": "Sb2Te2Se", "film": "Ge", "fit": 1}, "method": "One abrupt interface between two stoichiometric slabs in vacuum, at 0 K, with the film strained to the substrate. Indices are on the axes of each space group's standard setting. Each crystal was relaxed beforehand in r²SCAN+rVV10 in VASP. The learned potential PET-MAD ranked its faces and endings, and with D3 chose the arrangement, and but for magnetic metals and some other magnets set the film's thinning and inner displacements and each slab's far face, which DFT holds as they are. r²SCAN+rVV10 in our DFT code (PAW, 480 eV, dipole correction) relaxed up to 6 Å on each side of the interface, and the same atoms of each slab alone, for up to three pairs of endings. The values are those of the pair with the highest work of separation less the cost of its two cuts, which is the potential's less what the bare slabs gain in DFT. A bare slab of diamond, Si, Ge or SiC is then run again, as a single point, from parallel spins on its atoms that lack a fourth neighbour. If that lowers it by over 0.02 J/m², the joined cell is run from the same start. A cell that spin lowers by over 0.005 J/m², and leaves with a force of over 0.3 eV/Å, is relaxed again with it, and each cell's lowest state counts. That is done for the first pair of endings, and for any other that trails it by less than the first's bare slabs gain plus 0.15 J/m², and their ranking then counts each joined cell's gain too. Band edges are those of the unstrained bulk crystals in HSE06, plus any spin–orbit shift, lined up by the atoms' potentials in each slab's middle, and followed to the interface along any field there. The spin–orbit shifts of Sb₂Te₂Se are HSE06's own, on that build. They're how far the whole zone's edges move, against the mean potential, when the coupling is turned on. The spin–orbit shifts of Ge are from r²SCAN in VASP.", "check_against_measurements": {"summary": "The valence offsets were compared with published measurements on 103 pairs, whatever face was measured, and the conduction offsets on 40, many of them derived from measured gaps. They were 0.91 and 0.93 eV off (root mean square). Half of the valence offsets were within 0.38 eV, but 19 missed by over 1 eV, and the worst by 3.9 eV. Sorted afterwards, those with a face that is said to be made neutral by a partly filled plane, or with a warning of a field, did no better than predicting no change, and those with a gap of over 6 eV were about 1.2 eV off. The work and the dipole are unchecked. About a fifth of the library was added after this comparison: most of its magnets, ordered alloys and semimetals, every crystal of over 24 atoms, and those with Pr, Nd or a noble gas.", "properties": {"valence offset": {"bar": "missed, with a mean error in a change of 0.92 eV, against a bar of 0.35 and 1.76 for predicting no change", "least_change_taken_as_resolved": "0.95 eV"}, "conduction offset": {"bar": "missed, with a mean error in a change of 0.70 eV, against a bar of 0.35 and 1.42 for predicting no change", "least_change_taken_as_resolved": "0.95 eV"}}}, "known_limit": "Our DFT code often warns that a k-mesh, which is shifted off Γ, lacks the crystal's symmetry. For 107 bulk crystals with that warning, the HSE06 gaps were within 0.1 eV of VASP's. Its effect on the slabs is untested.", "warnings": ["Nothing tests how far the two crystals would react in time, or whether this interface could be grown. Other faces, endings or oxygen contents can give very different values."], "caution": "Some of these results are doubtful; see the notes after them.", "substrate": {"formula": "Sb2Te2Se", "space_group": "R-3m", "lattice_lengths_A": [4.199, 4.199, 30.421], "face": "(0001)", "cells_in_the_ending": 1, "outer_planes_before_relaxing": "Te, Sb at 1.7 Å", "on_the_relaxed_bare_face": "each element's outermost atom lies at a depth of 0.0 Å for Te, 1.7 Å for Sb and 3.5 Å for Se", "hse06_gap_eV": null, "r2scan_rvv10_gap_without_spin_orbit_coupling_eV": 0.17, "spin_orbit_coupling_included": true, "bare_ionisation_energy_eV": null, "bare_electron_affinity_eV": null}, "film": {"formula": "Ge", "space_group": "Fd-3m", "lattice_lengths_A": [5.658, 5.658, 5.658], "face": "(111)", "cells_in_the_ending": 1, "outer_planes_before_relaxing": "Ge, Ge at 0.8 Å", "note": "The lattice lengths are the unstrained crystal's, and the bare levels the strained film's.", "hse06_gap_eV": 0.67, "r2scan_rvv10_gap_without_spin_orbit_coupling_eV": 0.44, "spin_orbit_coupling_included": true, "bare_ionisation_energy_eV": 4.67, "bare_electron_affinity_eV": 3.99}, "fit": "1 cell of Ge(111) on 1 of Sb₂Te₂Se(0001), with [01-1] along [1-210], in 15.3 Å² and 30 atoms; the film is strained by +5.0% and +5.0% in the plane and −2.3% along its normal", "values": {"valence_offset_eV": null, "conduction_offset_eV": null, "work_of_separation_J_per_m2": null, "shortest_distance_across_A": null, "interface_dipole_eV": null, "alignment": null}, "standard_errors": {}, "definitions": {"valence_offset_eV": "The film's valence edge less the substrate's.", "conduction_offset_eV": "The film's conduction edge less the substrate's.", "work_of_separation_J_per_m2": "The energy to part the interface into two relaxed slabs, with the film still strained.", "shortest_distance_across_A": "The shortest distance between an atom of the substrate and one of the film.", "interface_dipole_eV": "How far joining raises the film's levels against the substrate's, from where a common vacuum level puts them."}, "search": ["Sb₂Te₂Se ends, before relaxing and in one cell of its face, in Te, Sb at 1.7 Å", "Ge ends, before relaxing and in one cell of its face, in Ge, Ge at 0.8 Å", "the far face of Ge, away from the interface, is capped with hydrogen, which the count of atoms includes"], "other_endings": [], "bonding": null, "structure": {"cell_A": [[4.199, 0.0, 0.0], [-2.1, 3.637, 0.0], [0.0, 0.0, 64.8]], "symbols": "Te Sb Se Sb Te Te Sb Se Sb Te Te Sb Se Sb Te Ge Ge Ge Ge Ge Ge Ge Ge Ge Ge Ge Ge Ge Ge H", "substrate_atoms": 15, "positions_from_the_learned_potential_A": [[-2.09, 3.64, 6.74], [2.1, 1.21, 8.46], [0.01, 2.43, 10.26], [2.1, 3.64, 12.05], [2.1, 1.21, 13.79], [-0.0, 2.42, 16.89], [0.0, 0.0, 18.63], [2.1, 1.21, 20.41], [-0.0, 2.42, 22.19], [0.0, 0.0, 23.93], [2.1, 1.21, 27.04], [0.0, 2.42, 28.77], [2.1, 3.64, 30.53], [2.09, 1.21, 32.35], [-0.01, 2.42, 34.08], [2.11, 1.18, 56.52], [2.11, 3.61, 55.81], [2.11, 3.61, 53.36], [0.01, 2.4, 52.61], [0.01, 2.39, 50.16], [2.1, 1.18, 49.42], [2.11, 1.18, 46.96], [2.1, 3.61, 46.22], [2.11, 3.61, 43.77], [0.01, 2.39, 43.03], [0.0, 2.39, 40.57], [2.1, 1.18, 39.81], [2.1, 1.18, 37.34], [2.11, 3.61, 36.53], [2.11, 1.18, 58.06]], "relaxed_positions_A": [[-2.09, 3.64, 6.74], [2.1, 1.21, 8.46], [0.01, 2.43, 10.26], [2.1, 3.64, 12.05], [2.1, 1.21, 13.79], [0.0, 2.42, 16.89], [0.0, 0.0, 18.63], [2.1, 1.21, 20.41], [0.0, 2.42, 22.19], [0.0, 0.0, 23.93], [2.1, 1.21, 27.04], [0.0, 2.42, 28.77], [2.1, 3.64, 30.56], [2.09, 1.22, 32.38], [-0.01, 2.43, 34.13], [2.09, 1.19, 56.49], [2.09, 3.62, 55.79], [2.09, 3.62, 53.34], [-0.01, 2.41, 52.59], [-0.01, 2.4, 50.13], [2.09, 1.19, 49.39], [2.09, 1.19, 46.94], [2.09, 3.62, 46.2], [2.09, 3.62, 43.75], [-0.01, 2.4, 43.01], [-0.03, 2.42, 40.54], [2.07, 1.2, 39.78], [2.05, 1.22, 37.3], [2.06, 3.64, 36.54], [2.09, 1.19, 58.04]], "largest_force_eV_per_A": 0.026}, "spins_of_the_dangling_bonds": ["from a start with parallel spins, and in our DFT code's spheres, the one atom with a dangling bond on Ge's joining face keeps 0.22 µB when it's bare, and 0.09 µB in the joined cell", "spin on the dangling bonds of its joining face lowers Ge's bare slab by 0.11 J/m²", "starting the dangling bonds with spin lowers the joined cell by next to nothing"], "notes_on_the_results": {"warnings": ["Over the whole zone, and with spin–orbit coupling, HSE06 leaves Sb₂Te₂Se next to no gap, so it has no band edges to line up.", "Alone, the slab of Ge has states deep in its gap, as a face that isn't fully reconstructed does. Its bare levels, the dipole and the work may therefore be far from a real surface's, and so may the line-up where the crystals hardly bond.", "The joined cell has next to no gap in r²SCAN, so the offsets depend on how the states there are filled.", "The dangling bonds' spins were started only in the collinear ways that the method names, on structures that were found without them. r²SCAN often favours magnetism too much, and the real face may have none."], "why_null": "Values of hse06_gap_eV, bare_ionisation_energy_eV, bare_electron_affinity_eV, valence_offset_eV, conduction_offset_eV, alignment, work_of_separation_J_per_m2, shortest_distance_across_A, interface_dipole_eV and bonding that aren't known to be sound are left out."}, "run_times": ["structure search with the learned potential PET-MAD and D3 (30 atoms): 111 s on 16 vCPUs (AMD EPYC).", "r²SCAN+rVV10 potentials and edges of a bulk crystal in our DFT code, 2 runs (2 to 5 atoms): 3 to 9 s each on 16 vCPUs (AMD EPYC).", "HSE06 band edges of a bulk crystal in our DFT code, 2 runs (2 to 5 atoms): 4 to 10 s each on 16 vCPUs (AMD EPYC).", "r²SCAN+rVV10 relaxation of a slab in our DFT code, 3 runs (15 to 30 atoms): 16 to 116 s each on 16 vCPUs (AMD EPYC).", "r²SCAN+rVV10 single point of a slab in our DFT code, 3 runs (15 to 30 atoms): 10 to 124 s each on 16 vCPUs (AMD EPYC, Intel Xeon).", "r²SCAN+rVV10 single point of a slab, from further starts of its spins, in our DFT code, 2 runs (15 to 30 atoms): 17 to 66 s each on 16 vCPUs (AMD EPYC).", "HSE06 band edges of Sb₂Te₂Se, at listed points and over the zone, in our DFT code (5 atoms): 17 s on 16 vCPUs (AMD EPYC).", "HSE06 band edges of Sb₂Te₂Se over the zone, without and with spin–orbit coupling, each started from r²SCAN, in our DFT code (5 atoms): 66 s on 16 vCPUs (Intel Xeon).", "HSE06 band edges of Ge, at listed points and over the zone, in our DFT code (2 atoms): 8 s on 16 vCPUs (AMD EPYC)."]}